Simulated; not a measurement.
{"formula": "Ra3Ir(CN)3", "space_group": "P6_3/m", "property": "Bader charges", "method": {"name": "r²SCAN, with Bader's analysis of the density", "program": "our DFT code", "known_error": "In our tests on over 100 crystals, our DFT code's and VASP's mean charges of an element differed by 0.01 e in the median, and by about 0.3 e at most, in perchlorates, where our DFT code's match a calculation with all the electrons."}, "notes": ["A Bader charge is not an oxidation state: in a salt it's usually smaller, and in an alloy it also counts how the atoms share the space.", "Our own script averages the atoms' charges, and gives any maximum of the density on a bond between two like atoms of a non-metal or metalloid to those atoms.", "The values leave out spin–orbit coupling.", "The remaining notes are on the crystal's structure and ground state.", "Nearly all the compounds of Ra from which the hull is built are copies of like elements' compounds, so a missing competing phase is likelier than usual."], "structure": {"cell": {"a": 9.455, "c": 5.985}, "sites": [["Ra", "6h", 0.3792, 0.0749, 0.25], ["Ir", "2c", "1/3", "2/3", 0.25], ["C", "6h", 0.1511, 0.699, 0.25], ["N", "6h", 0.035, 0.7238, 0.25]], "relaxed_in": "r²SCAN", "starting_structure": "a guess, made by putting other elements into another crystal's structure, with its cell estimated from like compounds, by learned potentials and a fit to DFT's volumes"}, "values": {"mean_charges_e": {"Ra": 1.5, "Ir": -0.41, "C": 0.31, "N": -1.67}, "mean_basin_volumes_Å3": {"Ra": 32.1, "Ir": 31.8, "C": 10.6, "N": 20.9}}, "ground_state": {"method": "r²SCAN", "program": "our DFT code", "energy_above_hull_meV_per_atom": 0, "magnetic_order": "none"}, "notes_on_the_results": {"notes": ["The basins leave out 4% of the cell, where the density is under 0.001 electrons per bohr³.", "The remaining notes are on the crystal's structure and ground state.", "At its size, the gap in r²SCAN is typically 20 to 40% too narrow, by our tests, and can be under half the real one."]}, "run_times": {"this_property": ["Our DFT code, r²SCAN single point with Bader charges (20 atoms, 112 k-points): 71 s on 4 vCPUs (Intel Xeon)."]}}